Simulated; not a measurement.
{"material": "Fm-3m ScN(100) on Pmn2₁ Cu₂HgSiS₄(110)", "family": "junctions of semiconductors and insulators", "design": {"substrate": "Cu2HgSiS4", "film": "ScN", "fit": 1}, "method": "One abrupt interface between two stoichiometric slabs in vacuum, at 0 K, with the film strained to the substrate. Indices are on the axes of each space group's standard setting. Each crystal was relaxed beforehand in r²SCAN+rVV10 in VASP. The learned potential PET-MAD ranked its faces and endings, and with D3 chose the arrangement, and but for magnetic metals and some other magnets set the film's thinning and inner displacements and each slab's far face, which DFT holds as they are. r²SCAN+rVV10 in our DFT code (PAW, 480 eV, dipole correction) relaxed up to 6 Å on each side of the interface, and the same atoms of each slab alone, for up to three pairs of endings. The values are those of the pair with the highest work of separation less the cost of its two cuts, which is the potential's less what the bare slabs gain in DFT. Band edges are those of the unstrained bulk crystals in HSE06, plus any spin–orbit shift from r²SCAN in VASP, lined up by the atoms' potentials in each slab's middle, and followed to the interface along any field there.", "check_against_measurements": {"summary": "The valence offsets were compared with published measurements on 103 pairs, whatever face was measured, and the conduction offsets on 40, many of them derived from measured gaps. They were 0.91 and 0.93 eV off (root mean square). Half of the valence offsets were within 0.38 eV, but 19 missed by over 1 eV, and the worst by 3.9 eV. Sorted afterwards, those with a face that is said to be made neutral by a partly filled plane, or with a warning of a field, did no better than predicting no change, and those with a gap of over 6 eV were about 1.2 eV off. The work and the dipole are unchecked. About a fifth of the library was added after this comparison: most of its magnets, ordered alloys and semimetals, every crystal of over 24 atoms, and those with Pr, Nd or a noble gas.", "properties": {"valence offset": {"bar": "missed, with a mean error in a change of 0.92 eV, against a bar of 0.35 and 1.76 for predicting no change", "least_change_taken_as_resolved": "0.95 eV"}, "conduction offset": {"bar": "missed, with a mean error in a change of 0.70 eV, against a bar of 0.35 and 1.42 for predicting no change", "least_change_taken_as_resolved": "0.95 eV"}}}, "known_limit": "Our DFT code often warns that a k-mesh, which is shifted off Γ, lacks the crystal's symmetry. For 107 bulk crystals with that warning, the HSE06 gaps were within 0.1 eV of VASP's. Its effect on the slabs is untested.", "warnings": ["Nothing tests how far the two crystals would react in time, or whether this interface could be grown. Other faces, endings or oxygen contents can give very different values."], "caution": "Some of these results are doubtful; see the notes after them.", "substrate": {"formula": "Cu2HgSiS4", "space_group": "Pmn2_1", "lattice_lengths_A": [7.58, 6.42, 6.249], "face": "(110)", "cells_in_the_ending": 1, "outer_planes_before_relaxing": "HgS, CuS at 0.4 Å, CuS at 1.2 Å, SiS at 1.7 Å", "on_the_relaxed_bare_face": "each element's outermost atom lies at a depth of 0.0 Å for S, 0.5 Å for Hg, 1.0 Å for Cu and 1.6 Å for Si", "hse06_gap_eV": 1.64, "r2scan_rvv10_gap_without_spin_orbit_coupling_eV": 0.74, "spin_orbit_coupling_included": true, "bare_ionisation_energy_eV": 5.7, "bare_electron_affinity_eV": 4.06}, "film": {"formula": "ScN", "space_group": "Fm-3m", "lattice_lengths_A": [4.503, 4.503, 4.503], "face": "(100)", "cells_in_the_ending": 1, "outer_planes_before_relaxing": "ScN, ScN at 2.3 Å", "on_the_relaxed_bare_face": "each element's outermost atom lies at a depth of 0.0 Å for N and 0.0 Å for Sc", "note": "The lattice lengths are the unstrained crystal's, and the bare levels the strained film's.", "hse06_gap_eV": 0.92, "r2scan_rvv10_gap_without_spin_orbit_coupling_eV": 0.32, "spin_orbit_coupling_included": false, "bare_ionisation_energy_eV": 4.33, "bare_electron_affinity_eV": 3.4}, "fit": "6 cells of ScN(100) on 1 of Cu₂HgSiS₄(110), with [011] along [001], in 62.1 Å² and 200 atoms; the film is strained by +4.0% and −1.9% in the plane and −0.3% along its normal", "values": {"valence_offset_eV": 0.26, "conduction_offset_eV": -0.45, "work_of_separation_J_per_m2": 0.59, "shortest_distance_across_A": 2.12, "interface_dipole_eV": -1.11, "alignment": "straddling (type I), with the lower conduction edge in ScN and the higher valence edge in ScN"}, "standard_errors": {}, "definitions": {"valence_offset_eV": "The film's valence edge less the substrate's.", "conduction_offset_eV": "The film's conduction edge less the substrate's.", "work_of_separation_J_per_m2": "The energy to part the interface into two relaxed slabs, with the film still strained.", "shortest_distance_across_A": "The shortest distance between an atom of the substrate and one of the film.", "interface_dipole_eV": "How far joining raises the film's levels against the substrate's, from where a common vacuum level puts them."}, "search": ["the learned potential PET-MAD, with D3's dispersion, relaxed 32 placings, and has a work of separation of 0.75 J/m² for this one", "Cu₂HgSiS₄ ends, before relaxing and in one cell of its face, in HgS, CuS at 0.4 Å, CuS at 1.2 Å, SiS at 1.7 Å", "ScN ends, before relaxing and in one cell of its face, in ScN, ScN at 2.3 Å"], "other_endings": [], "bonding": "shortest distance across 2.12 Å (N–Hg, the film's atom first); contacts within 1.17 times their covalent radii and 0.7 Å of both atoms' shortest: N–Hg 1.6 per nm² at 2.12 Å, Sc–S 3.2 per nm² at 2.66–2.87 Å", "structure": {"cell_A": [[6.249, 0.0, 0.0], [0.0, 9.933, 0.0], [0.0, 0.0, 60.48]], "symbols": "Hg S Cu S Cu S Si S S Si S Cu S Cu S Hg Hg S Cu S Cu S Si S S Si S Cu S Cu S Hg Hg S Cu S Cu S Si S S Si S Cu S Cu S Hg Hg S Cu S Cu S Si S S Si S Cu S Cu S Hg Hg S Cu S Cu S Si S S Si S Cu S Cu S Hg Sc N Sc N Sc N Sc N Sc N Sc N Sc N Sc N Sc N Sc N Sc N Sc N Sc N Sc N Sc N Sc N Sc N Sc N Sc N Sc N Sc N Sc N Sc N Sc N Sc N Sc N Sc N Sc N Sc N Sc N Sc N Sc N Sc N Sc N Sc N Sc N Sc N Sc N Sc N Sc N Sc N Sc N Sc N Sc N Sc N Sc N Sc N Sc N Sc N Sc N Sc N Sc N Sc N Sc N Sc N Sc N Sc N Sc N Sc N Sc N", "substrate_atoms": 80, "positions_from_the_learned_potential_A": [[0.29, 6.78, 7.85], [2.65, 6.35, 7.33], [3.24, 8.27, 8.32], [5.32, 8.93, 7.83], [0.27, 3.07, 9.12], [2.36, 3.08, 8.44], [3.09, 4.98, 8.93], [5.25, 4.91, 9.02], [2.05, 9.69, 9.53], [6.17, 9.51, 9.7], [5.31, 1.48, 10.07], [3.02, 1.75, 10.14], [2.29, 5.67, 10.82], [0.01, 5.9, 10.84], [5.7, 8.1, 11.26], [3.15, 8.06, 11.28], [0.06, 2.35, 12.29], [2.58, 2.3, 12.3], [3.13, 4.49, 12.59], [5.4, 4.72, 12.66], [0.01, 8.82, 13.34], [2.28, 8.92, 13.56], [3.1, 0.94, 13.87], [5.23, 0.81, 14.02], [2.11, 5.47, 14.39], [6.22, 5.34, 14.54], [5.4, 7.29, 14.85], [3.13, 7.4, 15.06], [2.28, 1.57, 15.74], [0.01, 1.8, 15.81], [5.7, 4.0, 16.12], [3.17, 3.95, 16.18], [0.04, 8.12, 17.13], [2.58, 8.07, 17.18], [3.13, 0.34, 17.49], [5.4, 0.57, 17.56], [0.01, 4.67, 18.24], [2.28, 4.77, 18.46], [3.1, 6.73, 18.77], [5.23, 6.6, 18.92], [2.11, 1.32, 19.28], [6.22, 1.19, 19.43], [5.4, 3.14, 19.74], [3.13, 3.25, 19.96], [2.28, 7.35, 20.64], [0.01, 7.58, 20.71], [5.7, 9.78, 21.02], [3.17, 9.74, 21.08], [0.04, 3.97, 22.02], [2.58, 3.92, 22.08], [3.13, 6.12, 22.39], [5.4, 6.35, 22.46], [0.01, 0.52, 23.14], [2.28, 0.63, 23.36], [3.1, 2.58, 23.67], [5.23, 2.45, 23.82], [2.11, 7.11, 24.18], [6.22, 6.98, 24.33], [5.4, 8.93, 24.64], [3.13, 9.03, 24.86], [2.28, 3.2, 25.54], [0.01, 3.43, 25.61], [5.68, 5.61, 25.92], [3.15, 5.61, 25.97], [6.22, 9.69, 27.0], [2.52, 9.64, 26.98], [3.16, 1.88, 27.19], [5.4, 2.23, 27.3], [6.09, 6.12, 28.12], [2.14, 6.41, 28.23], [2.99, 8.35, 28.65], [5.12, 8.07, 28.74], [2.05, 2.87, 28.94], [6.14, 2.82, 29.22], [5.48, 4.74, 29.86], [3.39, 4.83, 29.1], [2.26, 9.09, 30.46], [0.14, 9.34, 30.01], [5.41, 1.35, 30.51], [3.15, 2.97, 31.05], [0.51, 6.46, 53.12], [5.2, 8.11, 53.15], [5.2, 8.11, 50.96], [0.51, 6.46, 50.98], [0.51, 6.46, 48.75], [5.2, 8.11, 48.75], [5.2, 8.11, 46.51], [0.51, 6.46, 46.51], [0.51, 6.46, 44.26], [5.2, 8.11, 44.26], [5.2, 8.11, 42.02], [0.51, 6.46, 42.02], [0.51, 6.46, 39.77], [5.2, 8.11, 39.77], [5.2, 8.11, 37.58], [0.51, 6.45, 37.57], [0.52, 6.48, 35.35], [5.21, 8.1, 35.34], [5.2, 8.12, 33.18], [0.52, 6.46, 33.17], [0.51, 3.14, 53.12], [5.2, 4.8, 53.15], [5.2, 4.8, 50.96], [0.51, 3.15, 50.98], [0.51, 3.15, 48.75], [5.2, 4.8, 48.75], [5.2, 4.8, 46.51], [0.51, 3.15, 46.51], [0.51, 3.15, 44.26], [5.2, 4.8, 44.26], [5.2, 4.8, 42.02], [0.51, 3.15, 42.02], [0.51, 3.15, 39.77], [5.2, 4.8, 39.77], [5.2, 4.8, 37.56], [0.52, 3.15, 37.57], [0.5, 3.15, 35.33], [5.19, 4.8, 35.31], [5.24, 4.86, 33.12], [0.54, 3.18, 33.2], [0.51, 9.77, 53.12], [5.2, 1.49, 53.15], [5.2, 1.49, 50.96], [0.51, 9.77, 50.98], [0.51, 9.77, 48.75], [5.2, 1.49, 48.75], [5.2, 1.49, 46.51], [0.51, 9.77, 46.51], [0.51, 9.77, 44.26], [5.2, 1.49, 44.26], [5.2, 1.49, 42.02], [0.51, 9.77, 42.02], [0.51, 9.77, 39.77], [5.2, 1.49, 39.77], [5.2, 1.49, 37.56], [0.51, 9.77, 37.58], [0.51, 9.74, 35.37], [5.19, 1.51, 35.35], [5.23, 1.43, 33.14], [0.52, 9.75, 33.24], [3.64, 6.46, 53.12], [2.08, 8.11, 53.15], [2.08, 8.11, 50.96], [3.64, 6.46, 50.98], [3.64, 6.46, 48.75], [2.08, 8.11, 48.75], [2.08, 8.11, 46.51], [3.64, 6.46, 46.51], [3.64, 6.46, 44.26], [2.08, 8.11, 44.26], [2.08, 8.11, 42.02], [3.64, 6.46, 42.02], [3.64, 6.46, 39.77], [2.08, 8.11, 39.77], [2.08, 8.11, 37.57], [3.64, 6.46, 37.57], [3.64, 6.46, 35.34], [2.08, 8.11, 35.35], [2.09, 8.11, 33.09], [3.65, 6.46, 33.17], [3.64, 3.14, 53.12], [2.08, 4.8, 53.15], [2.08, 4.8, 50.96], [3.64, 3.15, 50.98], [3.64, 3.15, 48.75], [2.08, 4.8, 48.75], [2.08, 4.8, 46.51], [3.64, 3.15, 46.51], [3.64, 3.15, 44.26], [2.08, 4.8, 44.26], [2.08, 4.8, 42.02], [3.64, 3.15, 42.02], [3.64, 3.15, 39.77], [2.08, 4.8, 39.77], [2.07, 4.8, 37.56], [3.64, 3.15, 37.54], [3.65, 3.14, 35.34], [2.08, 4.81, 35.33], [2.03, 4.86, 33.21], [3.65, 3.15, 33.11], [3.64, 9.77, 53.12], [2.08, 1.49, 53.15], [2.08, 1.49, 50.96], [3.64, 9.77, 50.98], [3.64, 9.77, 48.75], [2.08, 1.49, 48.75], [2.08, 1.49, 46.51], [3.64, 9.77, 46.51], [3.64, 9.77, 44.26], [2.08, 1.49, 44.26], [2.08, 1.49, 42.02], [3.64, 9.77, 42.02], [3.64, 9.77, 39.77], [2.08, 1.49, 39.77], [2.07, 1.49, 37.57], [3.64, 9.77, 37.58], [3.64, 9.76, 35.36], [2.08, 1.49, 35.34], [2.02, 1.39, 33.24], [3.67, 9.78, 33.24]], "relaxed_positions_A": [[0.29, 6.78, 7.85], [2.65, 6.35, 7.33], [3.24, 8.27, 8.32], [5.32, 8.93, 7.83], [0.27, 3.07, 9.12], [2.36, 3.08, 8.44], [3.09, 4.98, 8.93], [5.25, 4.91, 9.02], [2.05, 9.69, 9.53], [6.17, 9.51, 9.7], [5.31, 1.48, 10.07], [3.02, 1.75, 10.14], [2.29, 5.67, 10.82], [0.01, 5.9, 10.84], [5.7, 8.1, 11.26], [3.15, 8.06, 11.28], [0.06, 2.35, 12.29], [2.58, 2.3, 12.3], [3.13, 4.49, 12.59], [5.4, 4.72, 12.66], [0.01, 8.82, 13.34], [2.28, 8.92, 13.56], [3.1, 0.94, 13.87], [5.23, 0.81, 14.02], [2.11, 5.47, 14.39], [6.22, 5.34, 14.54], [5.4, 7.29, 14.85], [3.13, 7.4, 15.06], [2.28, 1.57, 15.74], [0.01, 1.8, 15.81], [5.7, 4.0, 16.12], [3.17, 3.95, 16.18], [0.04, 8.12, 17.13], [2.58, 8.07, 17.18], [3.13, 0.34, 17.49], [5.4, 0.57, 17.56], [0.01, 4.67, 18.24], [2.28, 4.77, 18.46], [3.1, 6.73, 18.77], [5.23, 6.6, 18.92], [2.11, 1.32, 19.28], [6.22, 1.19, 19.43], [5.4, 3.14, 19.74], [3.13, 3.25, 19.96], [2.28, 7.35, 20.64], [0.01, 7.58, 20.71], [5.7, 9.78, 21.02], [3.17, 9.74, 21.08], [0.04, 3.97, 22.02], [2.58, 3.92, 22.08], [3.13, 6.12, 22.39], [5.4, 6.35, 22.46], [0.01, 0.52, 23.14], [2.28, 0.63, 23.36], [3.1, 2.58, 23.67], [5.23, 2.45, 23.82], [2.11, 7.11, 24.18], [6.22, 6.98, 24.33], [5.4, 8.93, 24.64], [3.13, 9.03, 24.86], [2.28, 3.2, 25.54], [0.01, 3.43, 25.61], [5.67, 5.61, 25.91], [3.14, 5.61, 25.97], [6.22, 9.68, 26.99], [2.52, 9.66, 26.96], [3.17, 1.9, 27.22], [5.41, 2.22, 27.29], [6.12, 6.16, 28.09], [2.14, 6.42, 28.22], [2.98, 8.38, 28.64], [5.11, 8.08, 28.72], [2.04, 2.86, 28.95], [6.12, 2.81, 29.22], [5.45, 4.75, 29.8], [3.36, 4.8, 29.07], [2.24, 9.12, 30.44], [0.13, 9.39, 29.93], [5.37, 1.36, 30.52], [3.14, 2.99, 31.07], [0.52, 6.45, 53.19], [5.21, 8.11, 53.22], [5.21, 8.11, 51.03], [0.52, 6.45, 51.05], [0.52, 6.46, 48.82], [5.21, 8.11, 48.82], [5.21, 8.11, 46.58], [0.52, 6.46, 46.58], [0.52, 6.46, 44.33], [5.21, 8.11, 44.33], [5.21, 8.11, 42.09], [0.52, 6.46, 42.09], [0.52, 6.46, 39.84], [5.21, 8.11, 39.84], [5.2, 8.11, 37.62], [0.52, 6.45, 37.62], [0.52, 6.48, 35.39], [5.21, 8.1, 35.38], [5.2, 8.12, 33.21], [0.53, 6.46, 33.22], [0.52, 3.14, 53.19], [5.21, 4.8, 53.22], [5.21, 4.8, 51.03], [0.52, 3.14, 51.05], [0.52, 3.14, 48.82], [5.21, 4.8, 48.82], [5.21, 4.8, 46.58], [0.52, 3.14, 46.58], [0.52, 3.14, 44.33], [5.21, 4.8, 44.33], [5.21, 4.8, 42.09], [0.52, 3.14, 42.09], [0.52, 3.14, 39.84], [5.21, 4.8, 39.84], [5.21, 4.81, 37.61], [0.52, 3.15, 37.62], [0.5, 3.15, 35.37], [5.19, 4.79, 35.35], [5.24, 4.86, 33.15], [0.55, 3.17, 33.24], [0.52, 9.76, 53.19], [5.21, 1.49, 53.22], [5.21, 1.49, 51.03], [0.52, 9.77, 51.05], [0.52, 9.77, 48.82], [5.21, 1.49, 48.82], [5.21, 1.49, 46.58], [0.52, 9.77, 46.58], [0.52, 9.77, 44.33], [5.21, 1.49, 44.33], [5.21, 1.49, 42.09], [0.52, 9.77, 42.09], [0.52, 9.77, 39.84], [5.21, 1.49, 39.84], [5.21, 1.49, 37.61], [0.52, 9.77, 37.62], [0.52, 9.74, 35.41], [5.2, 1.51, 35.39], [5.24, 1.43, 33.17], [0.53, 9.75, 33.26], [3.64, 6.45, 53.19], [2.08, 8.11, 53.22], [2.08, 8.11, 51.03], [3.64, 6.45, 51.05], [3.64, 6.46, 48.82], [2.08, 8.11, 48.82], [2.08, 8.11, 46.58], [3.64, 6.46, 46.58], [3.64, 6.46, 44.33], [2.08, 8.11, 44.33], [2.08, 8.11, 42.09], [3.64, 6.46, 42.09], [3.64, 6.46, 39.84], [2.08, 8.11, 39.84], [2.09, 8.11, 37.62], [3.65, 6.46, 37.62], [3.64, 6.46, 35.37], [2.08, 8.1, 35.39], [2.09, 8.1, 33.12], [3.66, 6.47, 33.21], [3.64, 3.14, 53.19], [2.08, 4.8, 53.22], [2.08, 4.8, 51.03], [3.64, 3.14, 51.05], [3.64, 3.14, 48.82], [2.08, 4.8, 48.82], [2.08, 4.8, 46.58], [3.64, 3.14, 46.58], [3.64, 3.14, 44.33], [2.08, 4.8, 44.33], [2.08, 4.8, 42.09], [3.64, 3.14, 42.09], [3.64, 3.14, 39.84], [2.08, 4.8, 39.84], [2.08, 4.8, 37.61], [3.64, 3.15, 37.59], [3.65, 3.14, 35.4], [2.09, 4.81, 35.37], [2.04, 4.85, 33.24], [3.65, 3.16, 33.12], [3.64, 9.76, 53.19], [2.08, 1.49, 53.22], [2.08, 1.49, 51.03], [3.64, 9.77, 51.05], [3.64, 9.77, 48.82], [2.08, 1.49, 48.82], [2.08, 1.49, 46.58], [3.64, 9.77, 46.58], [3.64, 9.77, 44.33], [2.08, 1.49, 44.33], [2.08, 1.49, 42.09], [3.64, 9.77, 42.09], [3.64, 9.77, 39.84], [2.08, 1.49, 39.84], [2.08, 1.49, 37.62], [3.65, 9.76, 37.63], [3.65, 9.75, 35.39], [2.09, 1.48, 35.38], [2.03, 1.39, 33.27], [3.68, 9.78, 33.27]], "largest_force_eV_per_A": 0.014}, "notes_on_the_results": {"warnings": ["The joined cell has rearranged, moving an atom of Hg in Cu₂HgSiS₄ by 1.6 Å, and another search could end elsewhere."]}, "run_times": ["structure search with the learned potential PET-MAD and D3 (200 atoms): 313 s on 16 vCPUs (AMD EPYC).", "r²SCAN+rVV10 potentials and edges of a bulk crystal in our DFT code, 2 runs (2 to 16 atoms): 3 to 8 s each on 16 vCPUs (AMD EPYC).", "HSE06 band edges of a bulk crystal in our DFT code, 2 runs (2 to 16 atoms): 4 to 9 s each on 16 vCPUs (AMD EPYC).", "r²SCAN+rVV10 relaxation of a slab in our DFT code, 3 runs (80 to 200 atoms): 74 to 950 s each on 16 vCPUs (AMD EPYC, Intel Xeon).", "r²SCAN+rVV10 single point of a slab in our DFT code, 3 runs (80 to 200 atoms): 45 to 329 s each on 16 vCPUs (AMD EPYC, Intel Xeon)."]}